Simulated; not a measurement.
{"series": "Wet etching by OH⁻, with 3 further water molecules: Si(SiH₃)–SiH₃, with H or OH on the centre", "what_changes": "the number of OH groups on the centre", "about": "These values are gathered from the members' own records, and the series may have further members that aren't given here. A pair of members is compared in the methods that have both. The methods disagree on it if two put it in opposite orders, each by more than any stated margin, and it's otherwise too close to tell if one is within that margin. Signs are counted likewise. A percentage is null where the mean size is within the margin. Agreement between methods doesn't show that they're right.", "quantities": [{"quantity": "the free-energy barrier at 25 °C, in kJ/mol, as the largest rise from the separate reactants, their complex or an intermediate", "methods_and_checks": ["Each cluster is a free molecule, whose name gives the bond that breaks after a dash, or as atoms 1 and 2 of its SMILES, and one step's rate isn't a film's etch rate. The functionals' values are def2-TZVPD single points by PySCF 2.15.1, in SMD water unless another continuum is named, on B3LYP-D4's structures, which a learned potential proposed, and with B3LYP-D4's vibrations. Any CCSD(T) is Psi4 1.11's DLPNO, with MP2's correction to the basis limit and ωB97M-V's solvation. The separate reactants are the cluster alone, and the etchant with its waters, each at 1 mol/L but for water, which is pure. Every method's barrier is along the path whose top is the lowest found by ωB97M-V, though it may start from a minimum beside that path, and every method's highest free energy is on that same path, which needn't be the lowest by the other methods. These calculations missed their check against measurements. ωB97M-V's barriers are 13 kJ/mol (17%) off on average for molecules in water, and order 49 of 53 clearly different pairs rightly, but its differences are about as far off as the measured ones are large. Against films' etch rates it's 27 kJ/mol (30%) off for Si, Ge and their compounds, and 44 (54%) too low for metals' oxides. It orders only 24 of 35 clear pairs of films rightly, and wrongly makes nitride faster than silica in dilute HF, and Ge slower than Si in H₂O₂.", "Water's own path also runs in such a bath, so a barrier above water's doesn't mean that this etchant slows the step."], "members": [{"member": "SiH₂(SiH₃)–SiH₃", "note": "Associative.", "ωB97M-V": 54.0, "PBE0-D3(BJ)": 58.5, "r²SCAN-D4": 56.4, "LC-ωPBE-D3(BJ)": 72.1, "CCSD(T)": 60.1, "ωB97M-V in C-PCM": 46.0}, {"member": "SiH(SiH₃)(OH)–SiH₃", "note": "Associative.", "ωB97M-V": 48.9, "PBE0-D3(BJ)": 55.7, "r²SCAN-D4": 53.7, "LC-ωPBE-D3(BJ)": 52.2, "CCSD(T)": 58.4, "ωB97M-V in C-PCM": 49.7}, {"member": "Si(SiH₃)(OH)₂–SiH₃", "note": "Associative.", "ωB97M-V": 44.3, "PBE0-D3(BJ)": 53.4, "r²SCAN-D4": 50.4, "LC-ωPBE-D3(BJ)": 45.9, "CCSD(T)": 51.3, "ωB97M-V in C-PCM": 44.7}], "agreement": {"margin": 4.0, "all methods": {"on_each_member's_sign": {"agree": 3, "disagree": 0}, "on_each_pair's_order": {"agree": 0, "disagree": 0, "too_close_to_tell": 3}}, "PBE0-D3(BJ) against ωB97M-V": {"on_each_member's_sign": {"agree": 3, "disagree": 0}, "on_each_pair's_order": {"agree": 1, "disagree": 0, "too_close_to_tell": 2}, "mean_difference": 6.8, "mean_absolute_difference_as_percent_of_the_mean_size": 13.9, "mean_absolute_difference_in_changes_between_members_as_percent_of_their_mean_size": 47.4}, "r²SCAN-D4 against ωB97M-V": {"on_each_member's_sign": {"agree": 3, "disagree": 0}, "on_each_pair's_order": {"agree": 1, "disagree": 0, "too_close_to_tell": 2}, "mean_difference": 4.43, "mean_absolute_difference_as_percent_of_the_mean_size": 9.0, "mean_absolute_difference_in_changes_between_members_as_percent_of_their_mean_size": 38.1}, "LC-ωPBE-D3(BJ) against ωB97M-V": {"on_each_member's_sign": {"agree": 3, "disagree": 0}, "on_each_pair's_order": {"agree": 3, "disagree": 0}, "mean_difference": 7.67, "mean_absolute_difference_as_percent_of_the_mean_size": 15.6, "mean_absolute_difference_in_changes_between_members_as_percent_of_their_mean_size": 170.1}, "CCSD(T) against ωB97M-V": {"on_each_member's_sign": {"agree": 3, "disagree": 0}, "on_each_pair's_order": {"agree": 2, "disagree": 0, "too_close_to_tell": 1}, "mean_difference": 7.53, "mean_absolute_difference_as_percent_of_the_mean_size": 15.4, "mean_absolute_difference_in_changes_between_members_as_percent_of_their_mean_size": 35.1}, "ωB97M-V in C-PCM against ωB97M-V": {"on_each_member's_sign": {"agree": 3, "disagree": 0}, "on_each_pair's_order": {"agree": 1, "disagree": 0, "too_close_to_tell": 2}, "mean_difference": -2.27, "mean_absolute_difference_as_percent_of_the_mean_size": 6.3, "mean_absolute_difference_in_changes_between_members_as_percent_of_their_mean_size": 90.7}}}, {"quantity": "the path's highest free energy above the separate reactants at 25 °C, in kJ/mol", "methods_and_checks": ["Each cluster is a free molecule, whose name gives the bond that breaks after a dash, or as atoms 1 and 2 of its SMILES, and one step's rate isn't a film's etch rate. The functionals' values are def2-TZVPD single points by PySCF 2.15.1, in SMD water unless another continuum is named, on B3LYP-D4's structures, which a learned potential proposed, and with B3LYP-D4's vibrations. Any CCSD(T) is Psi4 1.11's DLPNO, with MP2's correction to the basis limit and ωB97M-V's solvation. The separate reactants are the cluster alone, and the etchant with its waters, each at 1 mol/L but for water, which is pure. Every method's barrier is along the path whose top is the lowest found by ωB97M-V, though it may start from a minimum beside that path, and every method's highest free energy is on that same path, which needn't be the lowest by the other methods. These calculations missed their check against measurements. ωB97M-V's barriers are 13 kJ/mol (17%) off on average for molecules in water, and order 49 of 53 clearly different pairs rightly, but its differences are about as far off as the measured ones are large. Against films' etch rates it's 27 kJ/mol (30%) off for Si, Ge and their compounds, and 44 (54%) too low for metals' oxides. It orders only 24 of 35 clear pairs of films rightly, and wrongly makes nitride faster than silica in dilute HF, and Ge slower than Si in H₂O₂.", "Water's own path also runs in such a bath, so a barrier above water's doesn't mean that this etchant slows the step."], "members": [{"member": "SiH₂(SiH₃)–SiH₃", "ωB97M-V": 54.0, "PBE0-D3(BJ)": 58.5, "r²SCAN-D4": 56.4, "LC-ωPBE-D3(BJ)": 72.1, "CCSD(T)": 60.1, "ωB97M-V in C-PCM": 46.0}, {"member": "SiH(SiH₃)(OH)–SiH₃", "ωB97M-V": 34.5, "PBE0-D3(BJ)": 39.9, "r²SCAN-D4": 34.4, "LC-ωPBE-D3(BJ)": 42.0, "CCSD(T)": 40.8, "ωB97M-V in C-PCM": 31.3}, {"member": "Si(SiH₃)(OH)₂–SiH₃", "ωB97M-V": 33.4, "PBE0-D3(BJ)": 39.0, "r²SCAN-D4": 31.2, "LC-ωPBE-D3(BJ)": 41.5, "CCSD(T)": 40.2, "ωB97M-V in C-PCM": 28.2}], "agreement": {"margin": 4.0, "all methods": {"on_each_member's_sign": {"agree": 3, "disagree": 0}, "on_each_pair's_order": {"agree": 2, "disagree": 0, "too_close_to_tell": 1}}, "PBE0-D3(BJ) against ωB97M-V": {"on_each_member's_sign": {"agree": 3, "disagree": 0}, "on_each_pair's_order": {"agree": 2, "disagree": 0, "too_close_to_tell": 1}, "mean_difference": 5.17, "mean_absolute_difference_as_percent_of_the_mean_size": 12.7, "mean_absolute_difference_in_changes_between_members_as_percent_of_their_mean_size": 5.3}, "r²SCAN-D4 against ωB97M-V": {"on_each_member's_sign": {"agree": 3, "disagree": 0}, "on_each_pair's_order": {"agree": 2, "disagree": 0, "too_close_to_tell": 1}, "mean_difference": 0.0333, "mean_absolute_difference_as_percent_of_the_mean_size": 3.9, "mean_absolute_difference_in_changes_between_members_as_percent_of_their_mean_size": 22.3}, "LC-ωPBE-D3(BJ) against ωB97M-V": {"on_each_member's_sign": {"agree": 3, "disagree": 0}, "on_each_pair's_order": {"agree": 2, "disagree": 0, "too_close_to_tell": 1}, "mean_difference": 11.2, "mean_absolute_difference_as_percent_of_the_mean_size": 27.6, "mean_absolute_difference_in_changes_between_members_as_percent_of_their_mean_size": 51.5}, "CCSD(T) against ωB97M-V": {"on_each_member's_sign": {"agree": 3, "disagree": 0}, "on_each_pair's_order": {"agree": 2, "disagree": 0, "too_close_to_tell": 1}, "mean_difference": 6.4, "mean_absolute_difference_as_percent_of_the_mean_size": 15.8, "mean_absolute_difference_in_changes_between_members_as_percent_of_their_mean_size": 3.4}, "ωB97M-V in C-PCM against ωB97M-V": {"on_each_member's_sign": {"agree": 3, "disagree": 0}, "on_each_pair's_order": {"agree": 2, "disagree": 0, "too_close_to_tell": 1}, "mean_difference": -5.47, "mean_absolute_difference_as_percent_of_the_mean_size": 13.5, "mean_absolute_difference_in_changes_between_members_as_percent_of_their_mean_size": 23.3}}}]}